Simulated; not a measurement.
{"formula": "RaGdCuS3", "space_group": "Cmcm", "property": "Bader charges", "method": {"name": "r²SCAN, with Bader's analysis of the density", "program": "our DFT code", "known_error": "In our tests on over 100 crystals, our DFT code's and VASP's mean charges of an element differed by 0.01 e in the median, and by about 0.3 e at most, in perchlorates, where our DFT code's match a calculation with all the electrons."}, "notes": ["A Bader charge is not an oxidation state: in a salt it's usually smaller, and in an alloy it also counts how the atoms share the space.", "Our own script averages the atoms' charges, and gives any maximum of the density on a bond between two like atoms of a non-metal or metalloid to those atoms.", "The values leave out spin–orbit coupling.", "The remaining notes are on the crystal's structure and ground state.", "Rough estimates, from structures that learned potentials relaxed, put some other structures of this formula higher, and DFT didn't calculate them.", "Nearly all the compounds of Ra from which the hull is built are copies of like elements' compounds, so a missing competing phase is likelier than usual.", "The gap in r²SCAN is typically 20 to 30% too narrow, by our tests.", "r²SCAN can choose the wrong magnetic order, or give one to a crystal that really has none."], "structure": {"cell": {"a": 4.072, "b": 13.861, "c": 10.363}, "sites": [["Ra", "4c", 0, 0.2576, 0.25], ["Gd", "4a", 0, 0, 0], ["Cu", "4c", 0, 0.5339, 0.25], ["S", "4c", 0, 0.9389, 0.25], ["S", "8f", 0, 0.3709, 0.5643]], "relaxed_in": "r²SCAN", "starting_structure": "a guess, made by putting other elements into another crystal's structure, with its cell estimated from like compounds, by learned potentials and a fit to DFT's volumes"}, "values": {"mean_charges_e": {"Ra": 1.53, "Gd": 1.9, "Cu": 0.41, "S": -1.28}, "mean_basin_volumes_Å3": {"Ra": 29.8, "Gd": 16.3, "Cu": 13.7, "S": 28.8}}, "ground_state": {"method": "r²SCAN", "program": "our DFT code", "energy_above_hull_meV_per_atom": 0, "magnetic_order": "antiferromagnetic"}, "run_times": {"this_property": ["Our DFT code, r²SCAN single point with Bader charges (24 atoms, 72 k-points, spin-polarised): 3.9 min on 16 vCPUs (Intel Xeon)."]}}